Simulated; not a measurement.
{"series": "Adsorption of the compounds MCl4 on GaN(0001), with three F for every four top Ga atoms", "what_changes": "the central atom M", "about": "These values are gathered from the members' own records, and the series may have further members that aren't given here. A pair of members is compared in the methods that have both. The methods disagree on it if two put it in opposite orders, each by more than any stated margin, and it's otherwise too close to tell if one is within that margin. Signs are counted likewise. A percentage is null where the mean size is within the margin. Agreement between methods doesn't show that they're right.", "quantities": [{"quantity": "adsorption energy, in eV", "methods_and_checks": ["Plane-wave PAW DFT, with one adsorbate in a periodic slab's cell. A learned potential proposed the poses, r²SCAN+rVV10 relaxed the best, and the other functionals took its lowest structure, which they relaxed again on metals and left as it was elsewhere, so another form may be lower in them. Each value is for the lowest structure found in which the adsorbate stays whole, counted from the clean slab and the free adsorbate, and is negative for binding. A member that reacted in every start, or in effect in its lowest structure, is missing. Reactions weren't searched for and no barrier was calculated, so a member with no remark on a lower product may be only metastable too. Members can also differ in their cell, as each one's coverage shows, and unlike surfaces in their slab's thickness and in how fully they're ended."], "members": [{"member": "SiCl4", "note": "1.0 per nm²; Si bonded to the surface's F at 1.77 Å, with 3 Ga–F bonds of the slab opened; the search also met a lower product of a reaction, at -1.78 eV in r²SCAN+rVV10; its class is unchecked against measurements; its own record has a doubt. ", "r²SCAN+rVV10": -0.86, "rev-vdW-DF2": -0.54, "RPBE-D3": -0.38, "HSE06-D3": -1.0, "ωB97M-V": -0.83}, {"member": "TiCl4", "note": "1.0 per nm²; Ti bonded to the surface's F at 1.98 Å, with 1 Ti–Cl bond much stretched, with 6 Ga–F bonds of the slab opened; its class is unchecked against measurements; its own record has a doubt", "r²SCAN+rVV10": -2.43, "rev-vdW-DF2": -1.93, "RPBE-D3": -1.99, "HSE06-D3": -2.69, "ωB97M-V": -2.37}, {"member": "ZrCl4", "note": "1.0 per nm²; Zr bonded to the surface's F at 2.09 Å, with 5 Ga–F bonds of the slab opened; its class is unchecked against measurements", "r²SCAN+rVV10": -3.09, "rev-vdW-DF2": -2.51, "RPBE-D3": -2.37, "HSE06-D3": -3.26, "ωB97M-V": -3.16}, {"member": "HfCl4", "note": "1.0 per nm²; Hf bonded to the surface's F at 2.07 Å, with 4 Ga–F bonds of the slab opened; its class is unchecked against measurements", "r²SCAN+rVV10": -3.06, "rev-vdW-DF2": -2.46, "RPBE-D3": -2.28, "HSE06-D3": -3.21, "ωB97M-V": -3.12}], "agreement": {"margin": 0.05, "all methods": {"on_each_member's_sign": {"agree": 4, "disagree": 0}, "on_each_pair's_order": {"agree": 5, "disagree": 0, "too_close_to_tell": 1}}, "rev-vdW-DF2 against r²SCAN+rVV10": {"on_each_member's_sign": {"agree": 4, "disagree": 0}, "on_each_pair's_order": {"agree": 5, "disagree": 0, "too_close_to_tell": 1}, "mean_difference": 0.5, "mean_absolute_difference_as_percent_of_the_mean_size": 21.2, "mean_absolute_difference_in_changes_between_members_as_percent_of_their_mean_size": 12.6}, "RPBE-D3 against r²SCAN+rVV10": {"on_each_member's_sign": {"agree": 4, "disagree": 0}, "on_each_pair's_order": {"agree": 5, "disagree": 0, "too_close_to_tell": 1}, "mean_difference": 0.605, "mean_absolute_difference_as_percent_of_the_mean_size": 25.6, "mean_absolute_difference_in_changes_between_members_as_percent_of_their_mean_size": 17.2}, "HSE06-D3 against r²SCAN+rVV10": {"on_each_member's_sign": {"agree": 4, "disagree": 0}, "on_each_pair's_order": {"agree": 5, "disagree": 0, "too_close_to_tell": 1}, "mean_difference": -0.18, "mean_absolute_difference_as_percent_of_the_mean_size": 7.6, "mean_absolute_difference_in_changes_between_members_as_percent_of_their_mean_size": 5.2}, "ωB97M-V against r²SCAN+rVV10": {"on_each_member's_sign": {"agree": 4, "disagree": 0}, "on_each_pair's_order": {"agree": 5, "disagree": 0, "too_close_to_tell": 1}, "mean_difference": -0.01, "mean_absolute_difference_as_percent_of_the_mean_size": 2.3, "mean_absolute_difference_in_changes_between_members_as_percent_of_their_mean_size": 6.6}}}]}